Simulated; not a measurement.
{"material": "A monolayer of GeS, of SnS's type, at +2% strain along x (with y held), with 180° walls", "series": ["180° walls in a monolayer of GeS: the strain along x (with y held) changes"], "method": "Plane-wave PAW DFT in VASP, with static nuclei and no spin or spin–orbit coupling, for a free-standing layer. The layer's type of structure is assumed, and it may never have been made in that form. Stripes of the two polarities, with two uncharged walls along the first lattice vector, are relaxed in r²SCAN+rVV10, PBEsol and LDA, each on its own uniform layer's lattice, at 600 eV and 8×1 k-points in the wider cell. The starts aren't shaken, so a wall may be at a minimum or at the top of its barrier to motion, and no reconstruction was searched for. The FFT grids are set by hand, so that compared runs share them, and VASP warns wherever one is under its accurate size.", "definitions": "The layer has two puckered planes, in a rectangular cell of 4 atoms. Its polar shift is the metals' along x (armchair), against the chalcogens that they face across the layer. A wall's energy is half the stripes' over the uniform layer's in the same cell, per length, and is negative if stripes are preferred. It's a lone wall's only where the stripes reach nearly the whole uniform shift. Its width is twice the uniform shift over the steepest gradient between rows, and so can't be much under their spacing.", "known_errors": ["These walls weren't checked against measurements. Their energy follows the depth of the polar well, which differs widely between the methods."], "walls that start on a row with an upper metal, in a period of 6 cells": {"energy_of_a_wall_meV_per_A": {"r²SCAN+rVV10": 238.07, "PBEsol": 77.71, "LDA": 71.77}, "share_of_the_uniform_shift_that_the_stripes_reach": {"r²SCAN+rVV10": 1.07, "PBEsol": 0.96, "LDA": 0.93}, "r²SCAN+rVV10": {"distance_between_walls_A": 10.6, "polar_shift_of_each_row_A": [0.0, 0.66, 0.788, 0.727, 0.788, 0.66, 0.0, -0.66, -0.788, -0.727, -0.788, -0.66], "polar_shift_with_no_walls_A": 0.734}}, "walls that start on a row with an upper metal, in a period of 10 cells": {"energy_of_a_wall_meV_per_A": {"r²SCAN+rVV10": 235.91, "PBEsol": 78.43, "LDA": 73.14}, "width_A": {"r²SCAN+rVV10": 4.2, "PBEsol": 5.7, "LDA": 6.1}, "share_of_the_uniform_shift_that_the_stripes_reach": {"r²SCAN+rVV10": 1.09, "PBEsol": 0.99, "LDA": 0.99}, "r²SCAN+rVV10": {"distance_between_walls_A": 17.7, "polar_shift_of_each_row_A": [0.0, 0.662, 0.799, 0.73, 0.724, 0.732, 0.724, 0.73, 0.799, 0.662, 0.0, -0.662, -0.799, -0.73, -0.724, -0.732, -0.724, -0.73, -0.799, -0.662], "polar_shift_with_no_walls_A": 0.734}}, "walls that start between two rows, in a period of 6 cells": {"energy_of_a_wall_meV_per_A": {"r²SCAN+rVV10": 173.82, "PBEsol": 77.3, "LDA": 71.68}, "share_of_the_uniform_shift_that_the_stripes_reach": {"r²SCAN+rVV10": 1.04, "PBEsol": 0.95, "LDA": 0.92}, "r²SCAN+rVV10": {"distance_between_walls_A": 10.6, "polar_shift_of_each_row_A": [-0.739, 0.739, 0.612, 0.766, 0.766, 0.612, 0.739, -0.739, -0.612, -0.766, -0.766, -0.612], "polar_shift_with_no_walls_A": 0.734}}, "walls that start between two rows, in a period of 10 cells": {"energy_of_a_wall_meV_per_A": {"r²SCAN+rVV10": 172.58, "PBEsol": 77.99, "LDA": 73.02}, "width_A": {"r²SCAN+rVV10": 2.0, "PBEsol": 4.4, "LDA": 5.2}, "share_of_the_uniform_shift_that_the_stripes_reach": {"r²SCAN+rVV10": 1.04, "PBEsol": 0.99, "LDA": 0.99}, "r²SCAN+rVV10": {"distance_between_walls_A": 17.7, "polar_shift_of_each_row_A": [-0.729, 0.729, 0.622, 0.761, 0.736, 0.727, 0.727, 0.736, 0.761, 0.622, 0.729, -0.729, -0.622, -0.761, -0.736, -0.727, -0.727, -0.736, -0.761, -0.622], "polar_shift_with_no_walls_A": 0.734}}, "lower_wall_in_the_wider_stripes": {"r²SCAN+rVV10": "between two rows", "PBEsol": "between two rows", "LDA": "between two rows"}, "methods_agree_on_its_energy's_sign": "yes", "r²SCAN+rVV10_structure_of_the_wider_stripes_with_walls_between_two_rows": {"cell_A": [[4.6879, 0.0, 0.0], [0.0, 35.3486, 0.0], [0.0, 0.0, 17.0]], "fractional_positions": {"Ge": "0.8462 0.9968 0.5878; 0.7447 0.0532 0.4122; 0.2351 0.1001 0.5707; 0.7506 0.1517 0.4204; 0.2501 0.2001 0.5749; 0.7486 0.2507 0.4230; 0.2486 0.2993 0.5770; 0.7501 0.3499 0.4251; 0.2506 0.3983 0.5796; 0.7351 0.4499 0.4293; 0.2447 0.4968 0.5878; 0.3462 0.5532 0.4122; 0.8558 0.6001 0.5707; 0.3403 0.6517 0.4204; 0.8408 0.7001 0.5749; 0.3423 0.7507 0.4230; 0.8423 0.7993 0.5770; 0.3408 0.8499 0.4251; 0.8403 0.8983 0.5796; 0.3558 0.9499 0.4293", "S": "0.5892 0.0524 0.5440; 0.0017 0.9976 0.4560; 0.5883 0.1502 0.5551; 0.1025 0.1020 0.4347; 0.5936 0.2499 0.5582; 0.0932 0.2011 0.4399; 0.5932 0.3489 0.5601; 0.0936 0.3001 0.4418; 0.6025 0.4480 0.5653; 0.0883 0.3998 0.4449; 0.5017 0.5524 0.5440; 0.0892 0.4976 0.4560; 0.5026 0.6502 0.5551; 0.9884 0.6020 0.4347; 0.4973 0.7499 0.5582; 0.9977 0.7011 0.4399; 0.4977 0.8489 0.5601; 0.9973 0.8001 0.4418; 0.4884 0.9480 0.5653; 0.0026 0.8998 0.4449"}}, "run_times": ["r²SCAN+rVV10 relaxation in VASP, 14 runs (4 to 40 atoms): 411 to 8,232 s each on 32 vCPUs (AMD EPYC, Intel Xeon).", "r²SCAN+rVV10 relaxation in VASP, 3 runs (4 atoms): 236 to 627 s each on 16 vCPUs (AMD EPYC, Intel Xeon).", "PBEsol relaxation in VASP, 3 runs (4 atoms): 151 to 556 s each on 8 vCPUs (AMD EPYC, Intel Xeon).", "PBEsol relaxation in VASP (4 atoms): 215 s on 16 vCPUs (AMD EPYC).", "PBEsol relaxation in VASP, 10 runs (24 to 40 atoms): 266 to 3,495 s each on 32 vCPUs (AMD EPYC, Intel Xeon).", "LDA relaxation in VASP, 3 runs (4 atoms): 114 to 351 s each on 8 vCPUs (AMD EPYC, Intel Xeon).", "LDA relaxation in VASP (4 atoms): 368 s on 16 vCPUs (AMD EPYC).", "LDA relaxation in VASP, 9 runs (24 to 40 atoms): 265 to 4,431 s each on 32 vCPUs (AMD EPYC, Intel Xeon)."]}